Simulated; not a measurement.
{"material": "Cmcm ZrSi(111) on P3₁21 Te(10-10)", "family": "metals on semiconductors and insulators", "design": {"substrate": "Te", "film": "ZrSi", "fit": 1}, "method": "One abrupt interface between two stoichiometric slabs in vacuum, at 0 K, with the film strained to the substrate. Indices are on the axes of each space group's standard setting. Each crystal was relaxed beforehand in r²SCAN+rVV10 in VASP. The learned potential PET-MAD ranked its faces and endings, and with D3 chose the arrangement, and but for magnetic metals and some other magnets set the film's thinning and inner displacements and each slab's far face, which DFT holds as they are. r²SCAN+rVV10 in our DFT code (PAW, 480 eV, dipole correction) relaxed up to 6 Å on each side of the interface, and the same atoms of each slab alone, for up to three pairs of endings. The values are those of the pair with the highest work of separation less the cost of its two cuts, which is the potential's less what the bare slabs gain in DFT. Band edges are those of the unstrained bulk crystals in HSE06, plus any spin–orbit shift from r²SCAN in VASP, lined up by the atoms' potentials in each slab's middle, and followed to the interface along any field there.", "check_against_measurements": {"summary": "The barriers were compared with published measurements on 249 pairs, whatever face was measured and with a pair's two barriers related by its measured gap, and were 0.45 eV off for electrons and 0.53 for holes (root mean square), with the largest misses on wide gaps. Their differences between two substrates under one metal beat predicting none, though for electrons only narrowly without the gaps of over 5 eV, but those between two metals on one substrate didn't: they were 0.44 eV off against 0.38, though 70% of those measured at 0.2 eV or more had the right sign. The works were compared with those of 62 pairs, mostly from liquid drops on ceramics or glass and then raised by 28% (the median by which the solid metals' calculated surface energies exceed their liquids' measured surface tensions), and were 0.76 J/m² too high on average, most of all on nitrides, SiC and diamond, and their differences were worse than predicting none (1.04 against 0.54 J/m²). The dipole is unchecked. Where two metals' barriers were calculated to differ by 0.65 eV or more, the measured difference was typically a third of that, so a ranking of metals is the calculation's, and may not hold in real contacts. The 25 electron barriers that were calculated at 0.6 eV or less, with 1.5 eV or more for holes, were 0.5 eV too low on average. About a fifth of the library was added after this comparison: most of its magnets, ordered alloys and semimetals, every crystal of over 24 atoms, and those with Pr, Nd or a noble gas. Eleven electron barriers with those metals, seven of them Cr's, were then 0.77 eV off, or 0.43 without Cr on BN, which was 2.2 eV too low. Three more were stopped unfinished.", "properties": {"electron barrier": {"bar": "missed, with an error in a change of substrate of 0.63 eV, against a bar of 0.40 and 1.31 for predicting no change", "least_change_taken_as_resolved": "0.65 eV"}, "hole barrier": {"bar": "missed, with an error in a change of substrate of 0.80 eV, against a bar of 0.40 and 1.71 for predicting no change", "least_change_taken_as_resolved": "0.8 eV"}}, "failed": {"a barrier's change between two metals on one substrate": "an error of 0.44 eV, against a bar of 0.40 and 0.38 for predicting no change", "work of separation": "an error in a change of 1.04 J/m², against a bar of 0.45 and 0.54 for predicting no change"}}, "known_limit": "Against measurements of liquid metals on crystals with a gap, this method's works of separation did worse than predicting no change. They are those of ideal, clean faces, and can be many times the measured ones, above all on diamond, SiC and nitrides.", "warnings": ["Nothing tests how far the two crystals would react in time, or whether this interface could be grown. Other faces, endings or oxygen contents can give very different values."], "caution": "Some of these results are doubtful; see the notes after them.", "substrate": {"formula": "Te", "space_group": "P3_121", "lattice_lengths_A": [4.467, 4.467, 5.95], "face": "(10-10)", "cells_in_the_ending": 1, "outer_planes_before_relaxing": "Te, Te at 1.0 Å, Te at 2.1 Å", "hse06_gap_eV": 0.41, "r2scan_rvv10_gap_without_spin_orbit_coupling_eV": 0.34, "spin_orbit_coupling_included": true, "bare_ionisation_energy_eV": 4.7, "bare_electron_affinity_eV": 4.29}, "film": {"formula": "ZrSi", "space_group": "Cmcm", "lattice_lengths_A": [3.763, 9.933, 3.751], "face": "(111)", "cells_in_the_ending": 1, "outer_planes_before_relaxing": "ZrSi, ZrSi at 0.8 Å, ZrSi at 2.7 Å", "on_the_relaxed_bare_face": "each element's outermost atom lies at a depth of 0.0 Å for Si and 0.3 Å for Zr", "note": "The lattice lengths are the unstrained crystal's, and the bare levels the strained film's.", "bare_work_function_eV": 4.13}, "fit": "6 cells of ZrSi(111) on 6 of Te(10-10), with [10-1] along [2-42-3], in 159.5 Å² and 228 atoms; the film is strained by +1.5% and −4.2% in the plane and +1.1% along its normal", "values": {"electron_barrier_eV": 0.42, "hole_barrier_eV": -0.01, "work_of_separation_J_per_m2": 1.27, "shortest_distance_across_A": 2.49, "interface_dipole_eV": -0.59}, "standard_errors": {"electron_barrier_eV": 0.2, "hole_barrier_eV": 0.2, "interface_dipole_eV": 0.2}, "definitions": {"electron_barrier_eV": "The substrate's conduction edge less the Fermi level.", "hole_barrier_eV": "The Fermi level less the substrate's valence edge.", "work_of_separation_J_per_m2": "The energy to part the interface into two relaxed slabs, with the film still strained.", "shortest_distance_across_A": "The shortest distance between an atom of the substrate and one of the film.", "interface_dipole_eV": "How far joining raises the film's levels against the substrate's, from where a common vacuum level puts them.", "standard_errors": "Rough allowances for tied endings, a field in a slab, charge in r²SCAN's bands or a semimetal's gap on the k-mesh. They aren't statistical, and leave out the method's own error."}, "search": ["the learned potential PET-MAD, with D3's dispersion, relaxed 32 placings, and has a work of separation of 1.47 J/m² for this one", "Te ends, before relaxing and in one cell of its face, in Te, Te at 1.0 Å, Te at 2.1 Å", "ZrSi ends, before relaxing and in one cell of its face, in ZrSi, ZrSi at 0.8 Å, ZrSi at 2.7 Å"], "other_endings": [], "bonding": "shortest distance across 2.49 Å (Si–Te, the film's atom first); contacts within 1.17 times their covalent radii and 0.7 Å of both atoms' shortest: Si–Te 3.8 per nm² at 2.49–2.78 Å, Zr–Te 13.2 per nm² at 2.84–3.62 Å", "structure": {"cell_A": [[8.933, 5.95, 0.0], [-8.933, 11.901, 0.0], [0.0, 0.0, 48.0]], "symbols": "Te Te Te Te Te Te Te Te Te Te Te Te Te Te Te Te Te Te Te Te Te Te Te Te Te Te Te Te Te Te Te Te Te Te Te Te Te Te Te Te Te Te Te Te Te Te Te Te Te Te Te Te Te Te Te Te Te Te Te Te Te Te Te Te Te Te Te Te Te Te Te Te Te Te Te Te Te Te Te Te Te Te Te Te Te Te Te Te Te Te Te Te Te Te Te Te Te Te Te Te Te Te Te Te Te Te Te Te Si Zr Zr Si Si Zr Zr Si Si Zr Zr Si Si Zr Zr Si Si Zr Zr Si Si Zr Zr Si Si Zr Zr Si Si Zr Zr Si Si Zr Zr Si Si Zr Zr Si Si Zr Zr Si Si Zr Zr Si Si Zr Zr Si Si Zr Zr Si Si Zr Zr Si Si Zr Zr Si Si Zr Zr Si Si Zr Zr Si Si Zr Zr Si Si Zr Zr Si Si Zr Zr Si Si Zr Zr Si Si Zr Zr Si Si Zr Zr Si Si Zr Zr Si Si Zr Zr Si Si Zr Zr Si Si Zr Zr Si Si Zr Zr Si Si Zr Zr Si", "substrate_atoms": 108, "positions_from_the_learned_potential_A": [[-1.72, 5.84, 6.56], [-3.4, 7.85, 7.47], [-1.65, 9.83, 8.59], [-3.89, 5.94, 10.48], [-1.18, 7.93, 11.5], [-3.87, 9.92, 12.52], [-1.64, 5.95, 14.34], [-3.42, 7.93, 15.36], [-1.64, 9.92, 16.39], [-3.87, 5.95, 18.21], [-1.18, 7.93, 19.23], [-3.87, 9.92, 20.26], [-1.64, 5.95, 22.07], [-3.42, 7.93, 23.1], [-1.53, 10.01, 24.29], [-4.36, 6.71, 25.46], [-2.85, 8.59, 28.24], [-5.22, 11.6, 28.29], [-1.72, 11.79, 6.56], [-3.4, 13.8, 7.47], [-1.65, 15.78, 8.59], [-3.89, 11.89, 10.48], [-1.18, 13.88, 11.5], [5.06, 3.97, 12.52], [-1.64, 11.9, 14.34], [-3.42, 13.88, 15.36], [-1.64, 15.87, 16.39], [-3.87, 11.9, 18.21], [-1.18, 13.88, 19.23], [5.06, 3.97, 20.26], [-1.64, 11.9, 22.07], [-3.42, 13.88, 23.1], [-1.74, 15.9, 24.14], [-5.52, 13.23, 25.97], [-2.04, 12.5, 27.71], [4.22, 4.46, 28.21], [-6.18, 11.79, 6.56], [1.07, 1.9, 7.47], [2.82, 3.88, 8.59], [-8.36, 11.89, 10.48], [-5.65, 13.88, 11.5], [0.59, 3.97, 12.52], [-6.11, 11.9, 14.34], [1.05, 1.98, 15.36], [2.83, 3.97, 16.39], [-8.34, 11.9, 18.21], [-5.65, 13.88, 19.23], [0.59, 3.97, 20.26], [-6.11, 11.9, 22.07], [1.05, 1.98, 23.1], [2.76, 4.0, 24.13], [7.84, 7.21, 26.12], [1.27, 2.26, 27.49], [1.02, 6.14, 27.46], [2.75, 5.84, 6.56], [1.07, 7.85, 7.47], [2.82, 9.83, 8.59], [0.57, 5.94, 10.48], [3.28, 7.93, 11.5], [0.59, 9.92, 12.52], [2.83, 5.95, 14.34], [1.05, 7.93, 15.36], [2.83, 9.92, 16.39], [0.59, 5.95, 18.21], [3.28, 7.93, 19.23], [0.59, 9.92, 20.26], [2.83, 5.95, 22.07], [1.05, 7.93, 23.1], [2.82, 9.98, 24.15], [-1.35, 6.85, 26.16], [3.64, 8.18, 27.24], [0.66, 9.83, 28.09], [2.75, 11.79, 6.56], [1.07, 13.8, 7.47], [-6.12, 9.83, 8.59], [0.57, 11.89, 10.48], [-5.65, 7.93, 11.5], [0.59, 15.87, 12.52], [2.83, 11.9, 14.34], [1.05, 13.88, 15.36], [-6.11, 9.92, 16.39], [0.59, 11.9, 18.21], [-5.65, 7.93, 19.23], [0.59, 15.87, 20.26], [2.83, 11.9, 22.07], [1.05, 13.88, 23.1], [-6.23, 9.97, 24.15], [0.17, 11.82, 26.06], [1.65, 14.3, 28.14], [-0.91, 16.39, 28.16], [7.22, 5.84, 6.56], [5.54, 7.85, 7.47], [-1.65, 3.88, 8.59], [5.04, 5.94, 10.48], [-1.18, 1.98, 11.5], [5.06, 9.92, 12.52], [7.29, 5.95, 14.34], [5.52, 7.93, 15.36], [-1.64, 3.97, 16.39], [5.06, 5.95, 18.21], [-1.18, 1.98, 19.23], [5.06, 9.92, 20.26], [7.29, 5.95, 22.07], [5.52, 7.93, 23.1], [-1.62, 3.9, 24.19], [4.99, 6.23, 25.86], [-1.9, 3.43, 28.19], [3.77, 11.38, 28.46], [0.47, 6.04, 41.44], [-2.01, 5.05, 41.08], [0.68, 3.3, 40.53], [7.04, 8.27, 40.61], [-1.41, 3.95, 38.73], [0.51, 5.96, 38.59], [7.66, 7.16, 38.03], [0.65, 3.18, 37.84], [5.56, 7.84, 36.16], [-1.45, 3.89, 36.0], [1.24, 2.11, 35.43], [7.63, 7.08, 35.27], [-0.85, 2.78, 33.58], [5.53, 7.76, 33.41], [-2.19, 4.97, 32.9], [1.19, 2.01, 32.65], [6.07, 6.69, 30.94], [-0.92, 2.73, 30.86], [0.36, 5.94, 30.26], [-2.14, 5.08, 30.16], [4.94, 9.02, 41.44], [2.46, 8.02, 41.08], [5.15, 6.27, 40.53], [2.58, 5.3, 40.61], [3.06, 6.93, 38.73], [4.98, 8.94, 38.59], [3.19, 4.18, 38.03], [5.12, 6.16, 37.84], [1.1, 4.87, 36.16], [3.01, 6.86, 36.0], [5.71, 5.08, 35.43], [3.16, 4.1, 35.27], [3.6, 5.78, 33.58], [1.07, 4.77, 33.42], [2.25, 7.97, 32.85], [5.65, 5.0, 32.69], [1.63, 3.68, 30.93], [3.56, 5.67, 30.85], [4.76, 8.94, 30.07], [2.26, 7.9, 30.05], [-1.02, 11.0, 41.44], [-3.5, 10.0, 41.08], [-0.81, 8.26, 40.53], [-3.38, 7.28, 40.61], [-2.9, 8.91, 38.73], [-0.98, 10.92, 38.59], [-2.76, 6.16, 38.03], [-0.84, 8.14, 37.84], [-4.86, 6.85, 36.16], [-2.94, 8.85, 36.0], [-0.25, 7.07, 35.43], [-2.8, 6.08, 35.27], [-2.33, 7.76, 33.61], [-4.89, 6.77, 33.43], [-3.7, 9.94, 32.88], [-0.28, 6.98, 32.71], [-4.21, 5.67, 31.03], [-2.35, 7.69, 30.93], [-1.2, 10.83, 30.08], [-3.76, 9.97, 30.2], [-5.49, 8.02, 41.44], [0.97, 12.98, 41.08], [3.66, 11.23, 40.53], [1.09, 10.26, 40.61], [1.57, 11.88, 38.73], [-5.44, 7.94, 38.59], [1.7, 9.14, 38.03], [3.63, 11.12, 37.84], [-0.39, 9.83, 36.16], [1.53, 11.82, 36.0], [4.22, 10.04, 35.43], [1.67, 9.06, 35.27], [2.12, 10.73, 33.54], [-0.42, 9.75, 33.4], [0.78, 12.93, 32.82], [4.18, 9.93, 32.64], [0.19, 8.62, 30.94], [2.08, 10.62, 30.76], [-5.55, 7.86, 30.31], [0.73, 12.85, 30.01], [-2.51, 15.96, 41.44], [3.95, 3.06, 41.08], [-2.29, 13.21, 40.53], [-4.87, 12.24, 40.61], [-4.39, 13.87, 38.73], [-2.47, 15.88, 38.59], [-4.25, 11.12, 38.03], [-2.33, 13.1, 37.84], [-6.35, 11.81, 36.16], [-4.43, 13.8, 36.0], [-1.73, 12.03, 35.43], [-4.28, 11.04, 35.27], [-3.83, 12.72, 33.57], [-6.39, 11.73, 33.43], [3.74, 3.01, 32.87], [-1.77, 11.94, 32.63], [-5.85, 10.61, 31.0], [-3.88, 12.62, 30.84], [-2.73, 15.81, 30.28], [3.68, 2.87, 30.14], [-6.97, 12.98, 41.44], [8.41, 6.04, 41.08], [-6.76, 10.24, 40.53], [-0.4, 15.22, 40.61], [0.08, 16.84, 38.73], [-6.93, 12.9, 38.59], [0.22, 14.1, 38.03], [-6.79, 10.13, 37.84], [-1.88, 14.79, 36.16], [0.04, 16.78, 36.0], [-6.2, 9.05, 35.43], [0.18, 14.02, 35.27], [0.62, 15.69, 33.55], [-1.91, 14.7, 33.41], [8.2, 5.96, 32.84], [-6.25, 8.95, 32.7], [-1.33, 13.59, 30.91], [0.57, 15.59, 30.76], [-7.14, 12.84, 30.16], [8.17, 6.06, 30.08]], "relaxed_positions_A": [[-1.72, 5.84, 6.56], [-3.4, 7.85, 7.47], [-1.65, 9.83, 8.59], [-3.89, 5.94, 10.48], [-1.18, 7.93, 11.5], [-3.87, 9.92, 12.52], [-1.64, 5.95, 14.34], [-3.42, 7.93, 15.36], [-1.64, 9.92, 16.39], [-3.87, 5.95, 18.21], [-1.18, 7.93, 19.23], [-3.87, 9.92, 20.26], [-1.64, 5.95, 22.07], [-3.42, 7.93, 23.1], [-1.55, 10.04, 24.26], [-4.25, 6.7, 25.43], [-2.84, 8.54, 28.3], [-5.15, 11.68, 28.3], [-1.72, 11.79, 6.56], [-3.4, 13.8, 7.47], [-1.65, 15.78, 8.59], [-3.89, 11.89, 10.48], [-1.18, 13.88, 11.5], [5.06, 3.97, 12.52], [-1.64, 11.9, 14.34], [-3.42, 13.88, 15.36], [-1.64, 15.87, 16.39], [-3.87, 11.9, 18.21], [-1.18, 13.88, 19.23], [5.06, 3.97, 20.26], [-1.64, 11.9, 22.07], [-3.42, 13.88, 23.1], [-1.73, 15.9, 24.14], [-5.45, 13.36, 26.02], [-2.04, 12.48, 27.78], [4.3, 4.46, 28.27], [-6.18, 11.79, 6.56], [1.07, 1.9, 7.47], [2.82, 3.88, 8.59], [-8.36, 11.89, 10.48], [-5.65, 13.88, 11.5], [0.59, 3.97, 12.52], [-6.11, 11.9, 14.34], [1.05, 1.98, 15.36], [2.83, 3.97, 16.39], [-8.34, 11.9, 18.21], [-5.65, 13.88, 19.23], [0.59, 3.97, 20.26], [-6.11, 11.9, 22.07], [1.05, 1.98, 23.1], [2.76, 4.01, 24.11], [7.88, 7.22, 26.11], [1.3, 2.3, 27.53], [1.12, 6.15, 27.47], [2.75, 5.84, 6.56], [1.07, 7.85, 7.47], [2.82, 9.83, 8.59], [0.57, 5.94, 10.48], [3.28, 7.93, 11.5], [0.59, 9.92, 12.52], [2.83, 5.95, 14.34], [1.05, 7.93, 15.36], [2.83, 9.92, 16.39], [0.59, 5.95, 18.21], [3.28, 7.93, 19.23], [0.59, 9.92, 20.26], [2.83, 5.95, 22.07], [1.05, 7.93, 23.1], [2.82, 9.94, 24.11], [-1.25, 6.88, 26.15], [3.79, 8.1, 27.25], [0.71, 9.81, 28.11], [2.75, 11.79, 6.56], [1.07, 13.8, 7.47], [-6.12, 9.83, 8.59], [0.57, 11.89, 10.48], [-5.65, 7.93, 11.5], [0.59, 15.87, 12.52], [2.83, 11.9, 14.34], [1.05, 13.88, 15.36], [-6.11, 9.92, 16.39], [0.59, 11.9, 18.21], [-5.65, 7.93, 19.23], [0.59, 15.87, 20.26], [2.83, 11.9, 22.07], [1.05, 13.88, 23.1], [-6.23, 9.98, 24.14], [0.22, 11.8, 26.08], [1.59, 14.31, 28.19], [-0.82, 16.45, 28.19], [7.22, 5.84, 6.56], [5.54, 7.85, 7.47], [-1.65, 3.88, 8.59], [5.04, 5.94, 10.48], [-1.18, 1.98, 11.5], [5.06, 9.92, 12.52], [7.29, 5.95, 14.34], [5.52, 7.93, 15.36], [-1.64, 3.97, 16.39], [5.06, 5.95, 18.21], [-1.18, 1.98, 19.23], [5.06, 9.92, 20.26], [7.29, 5.95, 22.07], [5.52, 7.93, 23.1], [-1.62, 3.93, 24.13], [5.09, 6.1, 25.84], [-1.85, 3.43, 28.22], [3.75, 11.35, 28.48], [0.43, 5.98, 41.5], [-2.05, 4.99, 41.14], [0.64, 3.24, 40.59], [7.0, 8.21, 40.67], [-1.45, 3.89, 38.79], [0.47, 5.9, 38.65], [7.62, 7.1, 38.09], [0.61, 3.12, 37.9], [5.52, 7.78, 36.23], [-1.5, 3.83, 36.06], [1.2, 2.05, 35.49], [7.58, 7.02, 35.33], [-0.86, 2.75, 33.64], [5.52, 7.73, 33.47], [-2.19, 4.94, 32.94], [1.2, 1.99, 32.7], [6.09, 6.7, 30.96], [-0.92, 2.74, 30.92], [0.37, 5.94, 30.26], [-2.14, 5.09, 30.2], [4.89, 8.96, 41.5], [2.41, 7.96, 41.14], [5.11, 6.21, 40.59], [2.53, 5.24, 40.67], [3.01, 6.87, 38.79], [4.93, 8.88, 38.65], [3.15, 4.12, 38.09], [5.07, 6.1, 37.9], [1.05, 4.81, 36.23], [2.97, 6.8, 36.06], [5.67, 5.02, 35.49], [3.12, 4.04, 35.33], [3.6, 5.74, 33.63], [1.05, 4.74, 33.49], [2.26, 7.94, 32.89], [5.66, 4.98, 32.72], [1.64, 3.68, 30.96], [3.58, 5.66, 30.9], [4.77, 8.94, 30.14], [2.27, 7.9, 30.09], [-1.06, 10.94, 41.5], [-3.54, 9.94, 41.14], [-0.85, 8.2, 40.59], [-3.42, 7.22, 40.67], [-2.94, 8.85, 38.79], [-1.02, 10.86, 38.65], [-2.81, 6.1, 38.09], [-0.88, 8.08, 37.9], [-4.9, 6.79, 36.23], [-2.98, 8.78, 36.06], [-0.29, 7.01, 35.49], [-2.84, 6.02, 35.33], [-2.35, 7.72, 33.67], [-4.91, 6.73, 33.48], [-3.69, 9.93, 32.91], [-0.29, 6.96, 32.75], [-4.21, 5.68, 31.07], [-2.35, 7.67, 31.0], [-1.18, 10.82, 30.15], [-3.74, 9.99, 30.21], [-5.53, 7.96, 41.5], [0.93, 12.92, 41.14], [3.62, 11.17, 40.59], [1.04, 10.2, 40.67], [1.52, 11.82, 38.79], [-5.49, 7.88, 38.65], [1.66, 9.08, 38.09], [3.58, 11.06, 37.9], [-0.43, 9.77, 36.23], [1.48, 11.76, 36.06], [4.18, 9.98, 35.49], [1.63, 9.0, 35.33], [2.11, 10.69, 33.59], [-0.45, 9.7, 33.47], [0.78, 12.9, 32.87], [4.18, 9.9, 32.7], [0.2, 8.59, 31.02], [2.1, 10.61, 30.79], [-5.55, 7.85, 30.32], [0.73, 12.84, 30.06], [-2.55, 15.9, 41.5], [3.9, 3.0, 41.14], [-2.34, 13.15, 40.59], [-4.91, 12.18, 40.67], [-4.43, 13.81, 38.79], [-2.51, 15.82, 38.65], [-4.29, 11.06, 38.09], [-2.37, 13.04, 37.9], [-6.39, 11.75, 36.23], [-4.47, 13.74, 36.06], [-1.78, 11.97, 35.49], [-4.33, 10.98, 35.33], [-3.83, 12.68, 33.63], [-6.4, 11.7, 33.49], [3.74, 2.98, 32.92], [-1.76, 11.91, 32.69], [-5.85, 10.62, 31.03], [-3.87, 12.6, 30.91], [-2.67, 15.8, 30.29], [3.72, 2.88, 30.19], [-7.02, 12.92, 41.5], [8.37, 5.98, 41.14], [-6.8, 10.18, 40.59], [-0.45, 15.15, 40.67], [0.04, 16.78, 38.79], [-6.98, 12.84, 38.65], [0.17, 14.04, 38.09], [-6.84, 10.07, 37.9], [-1.92, 14.72, 36.23], [-0.01, 16.72, 36.06], [-6.25, 8.99, 35.49], [0.14, 13.96, 35.33], [0.62, 15.65, 33.61], [-1.93, 14.67, 33.46], [8.21, 5.95, 32.88], [-6.25, 8.93, 32.73], [-1.33, 13.58, 30.94], [0.6, 15.59, 30.84], [-7.12, 12.86, 30.2], [8.19, 6.07, 30.16]], "largest_force_eV_per_A": 0.027}, "notes_on_the_results": {"warnings": ["The Fermi level has reached r²SCAN's own valence band, whose carriers hold it back, so the barriers are less sure. The edges are read just behind the relaxed atoms.", "A negative barrier's size isn't reliable, since the edges were corrected after the charge had settled, and the k-mesh misses the band's extremum. It means that there is little or no barrier, and that the other is about the gap.", "The joined cell has rearranged, moving an atom of Te in Te by 2.3 Å, and another search could end elsewhere."]}, "run_times": ["structure search with the learned potential PET-MAD and D3 (228 atoms): 348 s on 16 vCPUs (Intel Xeon).", "r²SCAN+rVV10 potentials and edges of a bulk crystal in our DFT code (3 atoms): 4 s on 16 vCPUs (AMD EPYC).", "HSE06 band edges of a bulk crystal in our DFT code (3 atoms): 7 s on 16 vCPUs (AMD EPYC).", "r²SCAN+rVV10 relaxation of a slab in our DFT code, 3 runs (108 to 228 atoms): 103 to 1,178 s each on 16 vCPUs (AMD EPYC).", "r²SCAN+rVV10 single point of a slab in our DFT code (228 atoms): 423 s on 60 vCPUs (AMD EPYC).", "r²SCAN+rVV10 single point of a slab in our DFT code, 2 runs (108 to 120 atoms): 96 to 147 s each on 16 vCPUs (AMD EPYC)."]}